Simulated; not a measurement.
{"formula": "RaAl2S4", "space_group": "Cccm", "property": "band gap", "method": {"name": "HSE06, without phonons or spin–orbit coupling, but for the values that name the coupling", "program": "dft", "known_error": "In our tests on crystals other than halides to which it gave 4 to 6 eV, HSE06 missed 14 measured band gaps by 0.4 eV on average, nearly always too narrow, and 28 edges of absorption by as much, either way."}, "notes": ["The change that spin–orbit coupling makes to the gap is from HSE06 made self-consistent with it.", "The remaining notes are on the crystal's structure and ground state.", "Nearly all the compounds of Ra from which the hull is built are copies of like elements' compounds, so a missing competing phase is likelier than usual."], "values": {"band_gap_eV": 4.88, "gap_type": "direct", "valence_top_at": "Γ", "conduction_bottom_at": "Γ", "least_direct_gap_eV": 4.88, "band_gap_with_spin_orbit_eV": 4.82, "least_direct_gap_with_spin_orbit_eV": 4.82}, "structure": {"cell": {"a": 5.906, "b": 11.182, "c": 11.238}, "sites": [["Ra", "4a", 0, 0, 0.25], ["Al", "8l", 0.0006, 0.2573, 0], ["S", "8k", 0.25, 0.25, 0.1525], ["S", "8l", 0.2395, 0.9028, 0]], "relaxed_in": "r²SCAN+rVV10", "starting_structure": "a guess, made by putting other elements into another crystal's structure, with its cell estimated from like compounds, by learned potentials and a fit to DFT's volumes"}, "ground_state": {"method": "r²SCAN+rVV10", "program": "dft", "energy_above_hull_meV_per_atom": 0, "band_gap_eV": 4.15, "band_gap_with_spin_orbit_eV": 4.11, "magnetic_order": "none"}, "run_times": {"this_property": ["HSE06 single point with band energies, 2 runs (14 atoms): 15 s (16 k-points, bands at 1 k-point) and 18 s (24 k-points, bands at 5 k-points) on 16 vCPUs (Intel Xeon).", "HSE06+SOC single point with band energies (14 atoms, 16 k-points, bands at 1 k-point): 3.4 min on 32 vCPUs (Intel Xeon).", "Together these used 1.9 vCPU-hours."]}}